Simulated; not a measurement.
{"formula": "Fr2TlInBr6", "space_group": "Fm-3m", "property": "Bader charges", "method": {"name": "r²SCAN+rVV10, with Bader's analysis of the density", "program": "our DFT code", "known_error": "In our tests on over 100 crystals, our DFT code's and VASP's mean charges of an element differed by 0.01 e in the median, and by about 0.3 e at most, in perchlorates, where our DFT code's match a calculation with all the electrons."}, "notes": ["A Bader charge is not an oxidation state: in a salt it's usually smaller, and in an alloy it also counts how the atoms share the space.", "Our own script averages the atoms' charges, and gives any maximum of the density on a bond between two like atoms of a non-metal or metalloid to those atoms.", "The values leave out spin–orbit coupling.", "The remaining notes are on the crystal's structure and ground state.", "Nearly all the compounds of Fr from which the hull is built are copies of like elements' compounds, so a missing competing phase is likelier than usual.", "Without spin–orbit coupling, the gap in r²SCAN+rVV10 of a halide of Tl or Pb is typically about 10% too narrow."], "structure": {"cell": {"a": 11.527}, "sites": [["Fr", "8c", 0.25, 0.25, 0.25], ["Tl", "4a", 0, 0, 0], ["In", "4b", 0.5, 0.5, 0.5], ["Br", "24e", 0.2678, 0, 0]], "relaxed_in": "r²SCAN+rVV10", "starting_structure": "a guess, made by putting other elements into another crystal's structure, with its cell estimated from like compounds, by learned potentials and a fit to DFT's volumes"}, "values": {"mean_charges_e": {"Fr": 0.88, "Tl": 0.69, "In": 1.51, "Br": -0.66}, "mean_basin_volumes_Å3": {"Fr": 47.4, "Tl": 28.4, "In": 15.0, "Br": 40.5}}, "ground_state": {"method": "r²SCAN+rVV10", "program": "our DFT code", "energy_above_hull_meV_per_atom": 13, "magnetic_order": "none"}, "run_times": {"this_property": ["Our DFT code, r²SCAN+rVV10 single point with Bader charges (10 atoms, 5×5×5 k-mesh): 28 s on 4 vCPUs (Intel Xeon)."]}}